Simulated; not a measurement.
{"formula": "GeTe2F12", "space_group": "Pnnm", "property": "effective masses", "method": {"name": "r²SCAN without spin–orbit coupling or phonons, as the bare bands' conductivity masses, averaged over each edge's carriers at 300 K", "program": "The DFT code and BoltzTraP2 26.3.1", "known_error": "We have no test on bands as narrow as its holes', whose masses depend strongly on the functional, and whose real carriers often hop as small polarons, while in our tests the electrons' masses of 12 semiconductors were 8% off HSE06's."}, "notes": ["A carrier's mass is the harmonic mean over directions.", "The distance to the next band is the least at one k-point, among the states within 0.1 eV of the edge.", "Spin–orbit coupling on its heavy atoms can change the masses markedly.", "Coordinates of k are in the reciprocal axes of the conventional cell.", "The remaining notes are on the crystal's structure and ground state.", "The gap of a halide in r²SCAN is typically 25 to 35% too narrow, by our tests."], "caution": "Some of these results are doubtful; see the notes after them.", "values": {"electron_mass_mₑ": 1.1, "electron_masses_by_direction_mₑ": {"along b": 0.93, "along c": 1.1, "along a": 1.5}, "electron_density_of_states_mass_mₑ": 1.7, "effective_density_of_conduction_states_at_300_K_per_cm3": 5.7e+19, "conduction_bottom_at": "near k = (0, 0, 0.3)", "distance_to_the_next_conduction_band_eV": 0.17, "hole_mass_mₑ": 3.3, "hole_masses_by_direction_mₑ": {"along b": 2.0, "along c": 4.5, "along a": 5.5}, "hole_density_of_states_mass_mₑ": 5.4, "effective_density_of_valence_states_at_300_K_per_cm3": 3.2e+20, "valence_top_at": "near k = (0, 0, 0.14)", "distance_to_the_next_valence_band_eV": 0.0}, "structure": {"cell": {"a": 7.09, "b": 10.832, "c": 6.369}, "sites": [["Ge", "2a", 0, 0, 0], ["Te", "4g", 0.3848, 0.2944, 0], ["F", "4g", 0.1621, 0.1274, 0], ["F", "4g", 0.3828, 0.6254, 0], ["F", "8h", 0.0176, 0.69, 0.2946], ["F", "8h", 0.1395, 0.924, 0.1989]], "relaxed_in": "r²SCAN", "starting_structure": "a guess, made by putting other elements into another crystal's structure, and relaxing or resizing it with learned potentials"}, "ground_state": {"method": "r²SCAN", "program": "dft", "energy_above_hull_meV_per_atom": 0, "magnetic_order": "none"}, "notes_on_the_results": {"notes": ["HSE06 puts the valence top at Γ, so the holes' masses may differ from these."]}, "run_times": {"this_property": ["r²SCAN single point with band energies, 6 runs (30 atoms, 24 k-points): from 16 s (bands at 30 k-points) to 57 s (bands at 320 k-points) on 16 vCPUs (AMD EPYC), summing to 3.5 min.", "r²SCAN single point with band energies (30 atoms, 24 k-points, bands at 2 k-points): 19 s on 4 vCPUs (AMD EPYC).", "BoltzTraP2, band interpolation and Boltzmann transport (30 atoms, 6 bands, 540 irreducible k-points): 10 s on 4 vCPUs (Intel Xeon).", "Together these used 59 vCPU-minutes."]}}